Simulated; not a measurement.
{"title": "S dissolved in TiSi₂, between its sites and at its vacancies", "series": ["Light impurities in TiSi₂, at Si vacancies", "Light impurities in TiSi₂, at Ti vacancies", "Light impurities in TiSi₂, between the sites", "S in silicides, at vacancies", "S in silicides, between the sites"], "method": "Plane-wave PAW DFT in VASP 6.6.1, in a neutral periodic cell of the ideal crystal, of fixed size, with no spin–orbit coupling. The supercells have no spin, though PBEsol tested the guest's main structures for a moment. The learned potentials PET-OMat-S 1.0 and PET-MAD-S 1.6 proposed structures and shaped the optimiser's steps, and give none of the values. r²SCAN relaxed them with quicker settings: a coarse 2×2×2 k-mesh, a smearing of 0.2 eV, a cutoff of 400 eV, and softer PAW datasets, some with fewer semicore shells. Those also gave the guest's force constants, by central differences with the host held still. Its final energies are single points at 500 eV, with the recommended or harder datasets, on a 5×5×5 mesh in the coarse mesh's density (Harris's energy), extrapolated from a smearing of 0.1 eV to none. For those each structure was given any symmetry that it had within 0.1 Å, and stretched to those datasets' lattice, which was relaxed at 800 eV. r²SCAN+rVV10, PBEsol and RPBE gave single points at those structures on the coarse mesh, stretched to each one's own lattice (for r²SCAN+rVV10 only to first order, by the pressure), and take r²SCAN's correction for the mesh and its force constants. Each relaxed its own gases and elements.", "search": "Each potential relaxed the guest from starts all over the crystal and within 2.8 Å of each vacancy, and shook the lowest forms. Forms with a neighbour of another element in the vacancy, and the guest at that neighbour's site, were also sought. r²SCAN screened the unlike low ones by single points, and relaxed the likeliest. A lower form can be missed, and the guest meets no other defect or guest. Twenty random cases were searched again, harder and from another seed but with the same potentials. They gave no lower interstitial, and one trap that was 0.04 eV lower. ", "definitions": "A solution energy is that of putting one guest atom in the crystal, in the lowest form found, and is positive where that costs energy. It's static unless it has the zero-point energies, of the guest and the gas alone. At a vacancy the guest may take the empty site or lie beside it, and the removed atom joins its own pure element (diamond-cubic Si; hexagonal close-packed Ti), so those energies are lower in a crystal that is poor in that element, and the sites are not for one equilibrium. A binding energy is that gained when an interstitial guest meets a vacancy that is already there. A solubility is the guests per host atom in equilibrium with 1 bar of each named gas, for an ideal gas and guests that don't meet. Above about −2 it only says how far the guest's activity must fall for the solution to be dilute, and any compound that the guest forms with the host would cap it. Values at a temperature count the guest's own harmonic vibrations and its equivalent places, but not the host's vibrations, expansion, melting or changes of phase, which can be worth a decade or two. A relaxation volume is the defect's swelling of the crystal at a fixed shape: the rise in the cell's pressure times its volume, over the bulk modulus for an even scaling of the perfect crystal. A free crystal's can differ much where the crystal is anisotropic or its atoms shift under pressure, and a small one even in sign. The strain energy is roughly what the even swelling would release, and hasn't been taken off.", "known_errors": "We found no sound measurement for this sort of guest and host, so these values are unchecked. In tests, a still finer mesh moved solution and binding energies by up to 0.07 eV (6%) in eight cases, harder datasets at 600 eV by up to 0.04 eV (1%) in six, and a self-consistent density moved five solution energies by up to 0.03 eV (1%). Seventeen metals' vacancies were within 3% of a second program's. The fine mesh's own correction can be 0.6 eV (20 to 60%), so the other methods, which borrow it, aren't wholly independent. The cell's size wasn't tested. Relaxation volumes come from the coarse mesh, and were up to 12% off for five interstitials, and probably about 20% for copper's vacancy, though one doubtful test gave 50%.", "doubts": ["Some of these results are doubtful; see the notes after them."], "host": {"name": "TiSi₂", "structure": "the C54 phase", "space_group": "Fddd (70)", "r²SCAN lattice constants, Å": [4.783, 8.236, 8.526], "r²SCAN bulk modulus, under a uniform stretch with no relaxation, GPa": 151, "supercell": "96 sites, about 12 Å or more from their images", "formation energy, eV per atom": {"r²SCAN": -0.52, "r²SCAN+rVV10": -0.55, "PBEsol": -0.67, "RPBE": -0.52}, "r²SCAN mean Bader charges, e": {"Ti": 1.23, "Si": -0.62}}, "forms": {"as an interstitial": {"solution energy, eV": {"from S₂ gas": {"static": {"r²SCAN": 1.63, "r²SCAN+rVV10": 1.48, "PBEsol": 1.49, "RPBE": 2.02}, "with zero-point energies": {"r²SCAN": 1.66, "r²SCAN+rVV10": 1.5, "PBEsol": 1.51, "RPBE": 2.05}}, "from H₂S, leaving H₂": {"static": {"r²SCAN": 2.45, "r²SCAN+rVV10": 2.3, "PBEsol": 2.46, "RPBE": 2.79}, "with zero-point energies": {"r²SCAN": 2.36, "r²SCAN+rVV10": 2.2, "PBEsol": 2.37, "RPBE": 2.71}}}, "agreement": "r²SCAN, r²SCAN+rVV10, PBEsol and RPBE put the static solution energy from S₂ gas from 1.48 to 2.02 eV, a spread of 33% of r²SCAN's value.", "log₁₀ of the solubility in this form": {"under S₂": {"100 °C": {"r²SCAN": -27.2, "r²SCAN+rVV10": -25.1, "PBEsol": -25.1, "RPBE": -32.4}, "400 °C": {"r²SCAN": -17.0, "r²SCAN+rVV10": -15.8, "PBEsol": -15.8, "RPBE": -19.9}, "800 °C": {"r²SCAN": -12.1, "r²SCAN+rVV10": -11.4, "PBEsol": -11.4, "RPBE": -14.0}}, "under H₂S and H₂": {"100 °C": {"r²SCAN": -35.1, "r²SCAN+rVV10": -33.0, "PBEsol": -35.0, "RPBE": -39.7}, "400 °C": {"r²SCAN": -20.3, "r²SCAN+rVV10": -19.2, "PBEsol": -20.3, "RPBE": -22.9}, "800 °C": {"r²SCAN": -13.3, "r²SCAN+rVV10": -12.6, "PBEsol": -13.3, "RPBE": -14.9}}}, "r²SCAN's lowest form": {"form": "The guest is on a site of Si, 0.05 Å from its centre. Site with no atom of its own within 0.7 Å: Si (2.6 Å from the guest). An atom of Si (3.3 Å from the guest) lies off the sites, or shares one. An atom of Si (3.3 Å from the guest) lies off the sites, or shares one.", "guest's nearest atoms' distances, Å": {"Ti": [2.5, 2.5, 2.68, 2.68, 2.74], "Si": [2.62, 2.62, 2.92, 2.92]}, "guest's Bader charge, e": -1.12, "guest's Bader volume, Å³": 18.0, "quanta of the guest's vibrations, meV": [29, 29, 35], "relaxation volume, Å³": 17.0, "strain energy of the fixed cell, eV": 0.1, "atoms around the guest (x y z from it, Å)": "Ti -1.17 -0.80 -2.06; Ti 1.17 -0.80 2.06; Si -1.28 0.58 2.22; Si 1.28 0.58 -2.22; Ti -2.40 1.19 -0.01; Ti 2.40 1.19 0.01; Ti 0.00 -2.74 0.00; Si -2.46 -1.57 0.01; Si 2.46 -1.57 -0.01; Si -1.22 -2.13 2.15; Si 1.22 -2.13 -2.15; Si -1.40 1.75 -2.38; Si 1.40 1.75 2.38; Si -0.94 3.09 -0.62; Si 0.94 3.09 0.62"}, "other low forms": [{"static energy over that form, eV": {"r²SCAN": 0.08, "r²SCAN+rVV10": 0.08, "PBEsol": 0.05, "RPBE": 0.08}, "in r²SCAN": {"form": "The guest is on a site of Si, 0.04 Å from its centre. Site with no atom of its own within 0.7 Å: Si (4.2 Å from the guest). An atom of Si (3.9 Å from the guest) lies off the sites, or shares one. An atom of Si (4.8 Å from the guest) lies off the sites, or shares one.", "guest's nearest atoms' distances, Å": {"Ti": [2.47, 2.48, 2.66, 2.67, 2.74], "Si": [2.63, 2.63, 2.74, 2.92, 2.93, 3.19]}, "guest's Bader charge, e": -1.15, "guest's Bader volume, Å³": 17.4, "quanta of the guest's vibrations, meV": [28, 29, 36], "relaxation volume, Å³": 17.0, "strain energy of the fixed cell, eV": 0.1, "atoms around the guest (x y z from it, Å)": "Ti -1.10 0.82 2.06; Ti 1.16 0.74 -2.07; Si 1.29 -0.60 2.21; Si -1.29 -0.59 -2.22; Ti 2.35 -1.25 -0.02; Ti -2.34 -1.28 0.04; Si 0.09 -2.74 -0.09; Ti -0.01 2.74 -0.01; Si 2.48 1.54 -0.02; Si -2.50 1.53 0.00; Si 1.19 -2.02 -2.16; Si 1.24 2.11 2.12; Si -0.98 -2.37 2.00; Si -1.22 2.11 -2.15"}}, {"static energy over that form, eV": {"r²SCAN": 0.08, "r²SCAN+rVV10": 0.08, "PBEsol": 0.06, "RPBE": 0.08}, "in r²SCAN": {"form": "The guest is on a site of Si, 0.06 Å from its centre. Site with no atom of its own within 0.7 Å: Si (4.8 Å from the guest). An atom of Si (3.9 Å from the guest) lies off the sites, or shares one. An atom of Si (5.7 Å from the guest) lies off the sites, or shares one.", "guest's nearest atoms' distances, Å": {"Ti": [2.49, 2.49, 2.63, 2.65, 2.81], "Si": [2.61, 2.62, 2.69, 2.94, 2.99, 3.21, 3.23]}, "guest's Bader charge, e": -1.15, "guest's Bader volume, Å³": 17.5, "quanta of the guest's vibrations, meV": [28, 30, 36], "relaxation volume, Å³": 17.1, "strain energy of the fixed cell, eV": 0.1, "atoms around the guest (x y z from it, Å)": "Ti 1.18 0.77 -2.05; Ti -1.18 0.74 2.06; Si -1.26 -0.58 -2.22; Si 1.26 -0.58 2.22; Ti 2.26 -1.34 -0.01; Ti -2.34 -1.24 -0.01; Si -0.03 -2.69 0.01; Ti -0.04 2.81 -0.01; Si -2.48 1.57 0.00; Si 2.26 1.95 0.14; Si -1.21 -2.05 2.15; Si 1.13 -2.11 -2.16; Si -1.22 2.12 -2.15; Si 1.13 2.12 2.21"}}]}, "at the Si vacancy": {"lone vacancy's formation energy, eV": {"r²SCAN": 2.46, "r²SCAN+rVV10": 2.6, "PBEsol": 2.92, "RPBE": 2.37}, "solution energy, with the making of the vacancy, eV": {"from S₂ gas": {"static": {"r²SCAN": -0.84, "r²SCAN+rVV10": -1.02, "PBEsol": -1.05, "RPBE": -0.41}, "with zero-point energies": {"r²SCAN": -0.82, "r²SCAN+rVV10": -0.99, "PBEsol": -1.02, "RPBE": -0.39}}, "from H₂S, leaving H₂": {"static": {"r²SCAN": -0.02, "r²SCAN+rVV10": -0.2, "PBEsol": -0.08, "RPBE": 0.36}, "with zero-point energies": {"r²SCAN": -0.11, "r²SCAN+rVV10": -0.29, "PBEsol": -0.17, "RPBE": 0.27}}}, "binding energy, eV": {"static": {"r²SCAN": 4.94, "r²SCAN+rVV10": 5.09, "PBEsol": 5.46, "RPBE": 4.81}, "with zero-point energies": {"r²SCAN": 4.94, "r²SCAN+rVV10": 5.09, "PBEsol": 5.46, "RPBE": 4.81}}, "agreement": "r²SCAN, r²SCAN+rVV10, PBEsol and RPBE put the static binding energy from 4.81 to 5.46 eV, a spread of 13% of r²SCAN's value.", "log₁₀ of the vacancies per host atom that would trap half of the guests": {"100 °C": {"r²SCAN": -66.7, "r²SCAN+rVV10": -68.8, "PBEsol": -73.7, "RPBE": -64.9}, "400 °C": {"r²SCAN": -36.8, "r²SCAN+rVV10": -38.0, "PBEsol": -40.6, "RPBE": -35.8}, "800 °C": {"r²SCAN": -22.9, "r²SCAN+rVV10": -23.7, "PBEsol": -25.3, "RPBE": -22.3}}, "in r²SCAN": {"form": "The guest is on a site of Si, 0.03 Å from its centre.", "guest's nearest atoms' distances, Å": {"Ti": [2.48, 2.48, 2.66, 2.66, 2.73], "Si": [2.64, 2.64, 2.73, 2.92, 2.92, 3.22, 3.22]}, "guest's Bader charge, e": -1.15, "guest's Bader volume, Å³": 17.4, "quanta of the guest's vibrations, meV": [29, 29, 36], "relaxation volume, Å³": -0.8, "strain energy of the fixed cell, eV": 0.0, "atoms around the guest (x y z from it, Å)": "Ti 1.16 -0.74 2.06; Ti -1.16 -0.74 -2.06; Si 1.28 0.60 -2.23; Si -1.28 0.60 2.23; Ti 2.34 1.27 0.00; Ti -2.34 1.27 0.00; Si 0.00 2.73 0.00; Ti 0.00 -2.73 0.00; Si 2.48 -1.55 0.00; Si -2.48 -1.55 0.00; Si 1.20 2.08 2.15; Si -1.20 2.08 -2.15; Si 1.22 -2.11 -2.15; Si -1.22 -2.11 2.15"}}, "at the Ti vacancy": {"lone vacancy's formation energy, eV": {"r²SCAN": 4.17, "r²SCAN+rVV10": 4.26, "PBEsol": 4.15, "RPBE": 3.83}, "solution energy, with the making of the vacancy, eV": {"from S₂ gas": {"static": {"r²SCAN": 3.6, "r²SCAN+rVV10": 3.43, "PBEsol": 2.98, "RPBE": 3.56}, "with zero-point energies": {"r²SCAN": 3.62, "r²SCAN+rVV10": 3.46, "PBEsol": 3.0, "RPBE": 3.59}}, "from H₂S, leaving H₂": {"static": {"r²SCAN": 4.42, "r²SCAN+rVV10": 4.25, "PBEsol": 3.95, "RPBE": 4.34}, "with zero-point energies": {"r²SCAN": 4.32, "r²SCAN+rVV10": 4.16, "PBEsol": 3.86, "RPBE": 4.25}}}, "binding energy, eV": {"static": {"r²SCAN": 2.21, "r²SCAN+rVV10": 2.3, "PBEsol": 2.66, "RPBE": 2.29}, "with zero-point energies": {"r²SCAN": 2.21, "r²SCAN+rVV10": 2.31, "PBEsol": 2.66, "RPBE": 2.29}}, "agreement": "r²SCAN, r²SCAN+rVV10, PBEsol and RPBE put the static binding energy from 2.21 to 2.66 eV, a spread of 20% of r²SCAN's value.", "log₁₀ of the vacancies per host atom that would trap half of the guests": {"100 °C": {"r²SCAN": -30.5, "r²SCAN+rVV10": -31.8, "PBEsol": -36.6, "RPBE": -31.6}, "400 °C": {"r²SCAN": -17.1, "r²SCAN+rVV10": -17.8, "PBEsol": -20.4, "RPBE": -17.7}, "800 °C": {"r²SCAN": -10.8, "r²SCAN+rVV10": -11.2, "PBEsol": -12.8, "RPBE": -11.2}}, "in r²SCAN": {"form": "The guest is on a site of Si, 0.14 Å from its centre. An atom of Si (3.1 Å from the guest) stands on a site of Ti.", "guest's nearest atoms' distances, Å": {"Ti": [2.41, 2.62, 2.67, 2.73], "Si": [2.51, 2.71, 2.82, 2.91, 2.93, 3.09]}, "guest's Bader charge, e": -1.1, "guest's Bader volume, Å³": 18.0, "quanta of the guest's vibrations, meV": [27, 28, 35], "relaxation volume, Å³": 3.2, "strain energy of the fixed cell, eV": 0.0, "atoms around the guest (x y z from it, Å)": "Ti 1.16 -0.75 -1.97; Si -1.26 0.56 -2.09; Ti 2.31 1.24 0.12; Ti -2.35 1.28 0.11; Si 0.00 2.70 0.13; Ti -0.06 -2.72 0.18; Si 1.34 0.68 2.39; Si 2.46 -1.54 0.11; Si -2.48 -1.55 0.16; Si -1.41 -1.27 2.45; Si 1.20 2.07 -2.04; Si -1.24 -2.12 -2.02; Si -1.20 2.11 2.25; Si 1.27 -2.15 2.25"}}}, "notes_on_the_results": {"doubts": ["In the lowest interstitial at least one of the host's atoms has left its own site, which may take a high barrier. The values assume that such an atom stays near, though it may go off altogether and leave the guest with a vacancy."]}, "run_times": ["a perfect crystal, relaxed in r²SCAN in VASP, 4 runs (2 to 6 atoms): 74 to 2,178 s each on 32 vCPUs (AMD EPYC, Intel Xeon).", "a perfect crystal, relaxed in PBEsol in VASP, 3 runs (2 to 6 atoms): 35 to 829 s each on 32 vCPUs (AMD EPYC).", "a perfect crystal, relaxed in RPBE in VASP, 3 runs (2 to 6 atoms): 33 to 1,400 s each on 32 vCPUs (AMD EPYC, Intel Xeon).", "a perfect crystal, relaxed in r²SCAN+rVV10 in VASP, 3 runs (2 to 6 atoms): 77 to 1,338 s each on 32 vCPUs (AMD EPYC).", "a reference gas, relaxed in r²SCAN in VASP, with its vibrations, 3 runs (2 to 3 atoms): 197 to 384 s each on 16 vCPUs (AMD EPYC).", "a reference gas, relaxed in PBEsol in VASP, with its vibrations, 3 runs (2 to 3 atoms): 159 to 232 s each on 16 vCPUs (AMD EPYC).", "a reference gas, relaxed in RPBE in VASP, with its vibrations, 3 runs (2 to 3 atoms): 90 to 222 s each on 16 vCPUs (AMD EPYC, Intel Xeon).", "a reference gas, relaxed in r²SCAN+rVV10 in VASP, with its vibrations, 3 runs (2 to 3 atoms): 550 to 1,131 s each on 16 vCPUs (AMD EPYC, Intel Xeon).", "single points in r²SCAN and r²SCAN+rVV10 in VASP, with Bader charges by critic2, and r²SCAN's levels on the fine mesh, 10 runs (95 to 97 atoms): 1,942 to 7,785 s each on 32 vCPUs (AMD EPYC, Intel Xeon).", "a PBEsol single point in VASP, on the coarse mesh, 10 runs (95 to 97 atoms): 360 to 635 s each on 16 vCPUs (AMD EPYC, Intel Xeon).", "a RPBE single point in VASP, on the coarse mesh, 10 runs (95 to 97 atoms): 340 to 787 s each on 16 vCPUs (AMD EPYC, Intel Xeon).", "a search for forms and paths with the learned potential PET-OMat-S 1.0, which only proposes structures (97 atoms): 1,253 s on 8 vCPUs (AMD EPYC).", "a search for forms and paths with the learned potential PET-MAD-S 1.6, which only proposes structures (97 atoms): 1,150 s on 8 vCPUs (AMD EPYC).", "the choice of the next runs, with any further paths from the learned potential PET-OMat-S 1.0, 10 runs: 2 to 3 s each on 4 vCPUs (AMD EPYC, Intel Xeon).", "a r²SCAN single point in VASP, to screen a proposed structure, 70 runs (95 to 97 atoms): 261 to 787 s each on 16 vCPUs (AMD EPYC, Intel Xeon).", "a r²SCAN relaxation in VASP, with the guest's force constants, 6 runs (96 to 97 atoms): 1,153 to 1,886 s each on 32 vCPUs (AMD EPYC, Intel Xeon).", "a r²SCAN search for a saddle in VASP, with the guest's force constants and a descent to its ends, 3 runs (97 atoms): 1,060 to 3,320 s each on 32 vCPUs (AMD EPYC, Intel Xeon).", "PBEsol single points in VASP, with and without spin, 4 runs (96 to 97 atoms): 860 to 1,328 s each on 16 vCPUs (AMD EPYC, Intel Xeon).", "a search for single sites' forms with the learned potential PET-MAD-S 1.6, which only proposes structures, 2 runs (95 atoms): 234 to 394 s each on 4 vCPUs (AMD EPYC).", "a search for single sites' forms with the learned potential PET-OMat-S 1.0, which only proposes structures, 2 runs (95 atoms): 161 to 222 s each on 4 vCPUs (AMD EPYC).", "a r²SCAN relaxation in VASP, 2 runs (95 atoms): 651 to 795 s each on 32 vCPUs (AMD EPYC).", "a search for the guest's forms at a vacancy with the learned potential PET-OMat-S 1.0, which only proposes structures, 4 runs (96 atoms): 75 to 152 s each on 8 vCPUs (AMD EPYC, Intel Xeon).", "a search for the guest's forms at a vacancy with the learned potential PET-MAD-S 1.6, which only proposes structures, 2 runs (96 atoms): 162 to 193 s each on 8 vCPUs (AMD EPYC)."]}